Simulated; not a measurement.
{"property": "energy of slip along a plane", "host": "Mo", "host_structure": "bcc", "slip": "slip by 1/2[1 -1 1] on (1 1 0)", "condition": "−2% of biaxial strain", "series": ["The slip by 1/2[1 -1 1] on (1 1 0) in bcc Mo, by biaxial strain"], "definition": "It's the generalised stacking-fault energy: the excess over the perfect crystal, for each unit of area, as the crystal above a plane slips on that below. Its highest value is the unstable fault energy, and isn't a dislocation's Peierls barrier. On the straight path the atoms and the cell relax only along the normal. Its second half mirrors its first. No atom relaxes along the vector, and the plane keeps its smallest cell, so a lower route may exist. The strain lies in the fault's plane, and the crystal is free along the normal.", "method": "r²SCAN, with plane waves and PAW, in a leaning periodic cell of 10 atoms with no vacuum, and one slip plane in its 23 Å. The learned potential PET-MAD mapped 121 shifts, up to 1.0 Å to either side of the straight path, in the unstrained neutral crystal. It found no route over 4% lower, and r²SCAN's top fell by under 2% when it was shaken and freed sideways. The plane waves faded out smoothly about a cutoff of 450 eV, with Gaussian smearing of 0.2 eV, and energies are taken to zero width. It was relaxed on 17×17×2 (generalised) k-points, and its energy is on 32×32×4 (generalised). The DFT code's search for lower electronic states ran on each final structure, and included magnetic ones. PBEsol, RPBE and LDA repeated the highest points as single points on r²SCAN's structures, at 300, 300 and 300 eV. The structures were scaled by 0.993 for PBEsol, 1.008 for RPBE and 0.988 for LDA, which brings the pure host to that functional's own volume. There is no spin–orbit coupling, and no vibration or temperature. Neighbours are listed out to 3.33 Å, or to 1.22 times the nearest one's distance if that is more.", "known_errors": "The energy of slip hasn't been checked against measurements. Cells half as long again moved six curves' tops by 0.3% on average. A search on a wider grid, with about four times the points, found no lower unbroken path for any of 20 curves drawn at random. The effect of strain or of carriers hasn't been checked against measurements.", "geometry_r2SCAN": {"vector_in_the_printed_cells_ang": [0.891, -2.521, 0.0], "its_length_ang": 2.674, "gap_between_the_atomic_planes_ang": 2.268}, "straight_path": {"highest_energy_mJ_per_m2": {"r2SCAN": 1481, "PBEsol": 1412, "RPBE": 1310, "LDA": 1410}, "agreement": "The methods agree on the sign. They span 171, or 12% of their mean size.", "its_share_of_the_vector": 0.5, "steepest_slope_r2SCAN_GPa": 18.29, "curve_r2SCAN": {"share_of_the_vector": [0.1, 0.2, 0.3, 0.4, 0.5], "energy_mJ_per_m2": [217, 681, 1113, 1388, 1481], "restoring_stress_GPa": [14.71, 17.94, 13.56, 6.92, 0.0], "expansion_along_the_normal_ang": [0.03, 0.09, 0.15, 0.18, 0.19], "shortest_distance_across_the_plane_ang": ["Mo–Mo 2.70", "Mo–Mo 2.71", "Mo–Mo 2.73", "Mo–Mo 2.76", "Mo–Mo 2.80"]}, "at_the_highest_point_r2SCAN": {"on_the_coarser_mesh_mJ_per_m2": 1477, "nearest_inequivalent_atoms": [{"element": "Mo", "height_ang": -3.5, "neighbours_ang": "4 Mo at 2.674, 2 Mo at 2.738, 2 Mo at 2.747, 2 Mo at 3.088, 2 Mo at 3.143, 2 Mo at 3.151", "bader_charge_e": 0.0}, {"element": "Mo", "height_ang": -1.23, "neighbours_ang": "4 Mo at 2.674, 2 Mo at 2.747, 2 Mo at 2.802, 2 Mo at 3.088, 2 Mo at 3.151", "bader_charge_e": -0.01}], "cell_ang": [[2.674, 0.0, 0.0], [-0.891, 2.521, 0.0], [0.446, -1.261, 22.866]], "atoms_ang": ["Mo 0.891 1.261 1.039", "Mo 0.000 0.000 3.308", "Mo 0.891 1.261 5.575", "Mo 0.000 0.000 7.836", "Mo 0.891 1.261 10.108", "Mo -0.446 1.261 12.570", "Mo 1.337 0.000 14.842", "Mo -0.446 1.261 17.103", "Mo 1.337 0.000 19.370", "Mo -0.446 1.261 21.639"]}}, "perfect_crystal_r2SCAN": {"space_group": "Im-3m (229)", "unstrained_cell_to_which_the_indices_refer": {"a_ang": 3.151, "b_ang": 3.151, "c_ang": 3.151, "alpha": 90.0, "beta": 90.0, "gamma": 90.0}, "bulk_modulus_at_fixed_shape_and_sites_GPa": 272, "stress_xx_yy_zz_GPa_tension_positive": [-9.7, -10.5, 0.0], "atoms": [{"element": "Mo", "neighbours_ang": "4 Mo at 2.674, 4 Mo at 2.743, 2 Mo at 3.088, 4 Mo at 3.148", "bader_charge_e": 0.0}]}, "run_times": ["r²SCAN relaxation of the perfect crystal, in the DFT code (1 atoms): 13 s on 8 vCPUs (AMD EPYC).", "a search of paths of slip on the learned potential PET-MAD (6 atoms): 33 s on 16 vCPUs (AMD EPYC).", "r²SCAN single points of the perfect crystal, in the DFT code (10 atoms): 95 s on 8 vCPUs (AMD EPYC).", "r²SCAN relaxations and single points along a slip, in the DFT code, 2 runs (10 atoms): 274 to 963 s each on 16 vCPUs (AMD EPYC).", "PBEsol search for the perfect crystal's volume, in the DFT code (1 atoms): 5 s on 8 vCPUs (AMD EPYC).", "PBEsol single points on r²SCAN's structures, in the DFT code (10 atoms): 63 s on 16 vCPUs (AMD EPYC).", "RPBE search for the perfect crystal's volume, in the DFT code (1 atoms): 6 s on 8 vCPUs (AMD EPYC).", "RPBE single points on r²SCAN's structures, in the DFT code (10 atoms): 89 s on 16 vCPUs (AMD EPYC).", "LDA search for the perfect crystal's volume, in the DFT code (1 atoms): 5 s on 8 vCPUs (AMD EPYC).", "LDA single points on r²SCAN's structures, in the DFT code (10 atoms): 48 s on 16 vCPUs (AMD EPYC)."]}